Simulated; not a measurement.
{"property": "segregation of a dopant, solute or vacancy to a planar fault", "host": "AlSb", "host_structure": "zinc-blende", "fault": "intrinsic stacking fault on (1 1 1)", "guest": "Ti on a site of Al, at a charge of +1", "series": ["Guests on sites of Al at the intrinsic stacking fault on (1 1 1) in zinc-blende AlSb"], "definition": "A segregation energy is that of the cell with the guest at a site, less that with it at the reference, 13.8 Å from the fault's middle. A negative one means that the fault binds the guest. The cell has a uniform background of opposite charge, and no free carriers. The record is for this charge alone, which needn't be the stable one. The fault is polar: in r²SCAN an electron's potential energy steps by +0.005 eV across it, as the height rises towards the cation face. So a positive guest lies 0.005 eV higher anywhere below the fault, until free carriers screen the step. Its energies are shifted to count from the crystal on the other side, with the repeated cell's own field taken out. Every method takes r²SCAN's step, so they agree more than they otherwise would. ", "method": "r²SCAN in VASP 6.6.1, with plane waves and PAW, in a fixed periodic cell of 192 sites, in which the faults lie 29 Å apart and the guest 15.1 Å from its images. The learned potential PET-MAD, which knows no charge, relaxed 20 starts, with the guest or its neighbours pushed off each site. r²SCAN relaxed every atom, from each ideal site, shaken and without symmetry. It took the PAW files Sb_GW, Al and Ti_sv, and our own optimiser moved the atoms. Any Bader charges are critic2's, on VASP's grid, and any moments are within the PAW spheres. The plane waves had a cutoff of 350 eV, with Gaussian smearing of 0.01 eV, and energies are taken to zero width. The k-mesh was 2×2×1, shifted off Γ. Each final structure was run with and without spin, unless it had closed shells and a gap of over 0.4 eV, and the lower state kept. HSE06 and PBEsol repeated the main sites as single points on r²SCAN's structures, at 350 and 350 eV. The structures were scaled by 0.998 for PBEsol, which brings the pure host to that functional's own volume. HSE06 began from r²SCAN's spin, at the one k-point (¼, ¼, ¼) and with a coarser grid for the orbitals, and its energies add r²SCAN's change from those to its own mesh and grid. There is no spin–orbit coupling, and no vibration or temperature. Neighbours are listed out to 3.26 Å, or to 1.22 times the nearest one's distance if that is more. The clean fault's and the perfect crystal's values are from smaller cells, with their own meshes and cutoffs. VASP's warning BRMIX is harmless where it comes from starting a charged cell with neutral atoms' densities.", "known_errors": "No segregation energy has been checked against a measurement. Wider or longer cells moved ten guests' energies by 0.003 eV (3%) on average, and at most by 0.019. A search with about three times the starts, and harder shakes, changed one of 32 cases drawn at random by over 0.01 eV: an interstitial H, by 0.08. None of those guests had a lone pair. Any checks and tests that are quoted were made in another program, our DFT code, on like cells. On 33 cases in semiconductors, the two programs' segregation energies differed on average by 0.005 eV (2%) in r²SCAN and 0.004 (2%) in HSE06, and at most by 0.04 of 1.5 eV.", "segregation_energy_on_the_site_nearest_the_fault's_middle_eV": {"r2SCAN": -0.052, "HSE06": -0.044, "PBEsol": -0.054}, "agreement": "The methods agree on the sign. They span 0.01, or 20% of their mean size.", "sites": [{"height_ang": 0.45, "segregation_energy_eV": {"r2SCAN": -0.052, "HSE06": -0.044, "PBEsol": -0.054}, "r2SCAN": {"without_the_guest": {"stacking": "hexagonal", "neighbours_ang": "3 Sb at 2.679, 1 Sb at 2.688"}, "neighbours_ang": "3 Sb at 2.703, 1 Sb at 2.705", "move_off_the_site_ang": 0.03, "bader_charge_e": 1.3, "gap_on_a_mesh_that_misses_the_band_edges_eV": 0.71}}, {"height_ang": -3.14, "segregation_energy_eV": {"r2SCAN": -0.042, "HSE06": -0.038, "PBEsol": -0.047}, "r2SCAN": {"without_the_guest": {"stacking": "hexagonal", "neighbours_ang": "3 Sb at 2.678, 1 Sb at 2.688"}, "neighbours_ang": "1 Sb at 2.690, 3 Sb at 2.703", "move_off_the_site_ang": 0.01, "bader_charge_e": 1.3, "gap_on_a_mesh_that_misses_the_band_edges_eV": 0.7}}, {"height_ang": 4.03, "segregation_energy_eV": {"r2SCAN": -0.017}, "r2SCAN": {"without_the_guest": {"stacking": "cubic", "neighbours_ang": "4 Sb at 2.676"}, "neighbours_ang": "4 Sb at 2.703", "move_off_the_site_ang": 0.05, "bader_charge_e": 1.3, "gap_on_a_mesh_that_misses_the_band_edges_eV": 0.66}}, {"height_ang": 11.17, "segregation_energy_eV": {"r2SCAN": 0.001}, "r2SCAN": {"without_the_guest": {"stacking": "cubic", "neighbours_ang": "4 Sb at 2.676"}, "neighbours_ang": "4 Sb at 2.700", "move_off_the_site_ang": 0.0, "bader_charge_e": 1.3, "gap_on_a_mesh_that_misses_the_band_edges_eV": 0.6}}, {"height_ang": -13.85, "role": "the reference", "stands_at_eV": 0.005, "r2SCAN": {"without_the_guest": {"stacking": "cubic", "neighbours_ang": "4 Sb at 2.676"}, "neighbours_ang": "4 Sb at 2.700", "move_off_the_site_ang": 0.0, "bader_charge_e": 1.3, "gap_on_a_mesh_that_misses_the_band_edges_eV": 0.59}}], "clean_fault_r2SCAN": {"energy_mJ_per_m2": 29.4, "expansion_along_the_normal_ang": 0.032, "volume_for_each_site_ang3": 29.55}, "perfect_crystal_r2SCAN": {"space_group": "F-43m (216)", "unstrained_cell_to_which_the_indices_refer": {"a_ang": 6.181, "b_ang": 6.181, "c_ang": 6.181, "alpha": 90.0, "beta": 90.0, "gamma": 90.0}, "bulk_modulus_at_fixed_shape_and_sites_GPa": 56, "unstrained_gap_on_its_own_denser_mesh_eV": 1.49}, "structures_r2SCAN": {"about": "The atoms are those nearest the guest, in Å from it, with z along the fault's normal.", "cell_ang": [[13.112, -7.57, 0.0], [0.0, 15.14, 0.0], [0.0, 0.0, 28.58]], "at_a_height_of_0.45_ang": ["Ti 0.000 0.000 0.000", "Sb 0.000 0.001 2.700", "Sb 0.000 2.559 -0.875", "Sb 2.216 -1.279 -0.876", "Sb -2.217 -1.279 -0.875", "Al -2.195 -1.267 -3.588", "Al -0.001 2.534 -3.588", "Al 2.194 -1.266 -3.588", "Al 4.403 0.019 0.050", "Al -2.186 -3.822 0.050", "Al 2.186 -3.822 0.050", "Al 2.217 3.804 0.050", "Al -4.403 0.019 0.050", "Al -2.218 3.805 0.050", "Al -2.210 -1.275 3.624", "Al 2.210 -1.275 3.624", "Al 0.000 2.553 3.624", "Sb -0.001 0.000 -4.459"], "at_the_reference": ["Ti 0.000 0.000 0.000", "Sb 0.000 0.000 2.697", "Sb 2.204 1.273 -0.902", "Sb -0.001 -2.545 -0.902", "Sb -2.205 1.273 -0.902", "Al 2.183 3.818 0.015", "Al 4.398 -0.018 0.015", "Al -2.215 -3.800 0.015", "Al 2.214 -3.800 0.015", "Al -4.398 -0.018 0.015", "Al -2.184 3.818 0.015", "Al 2.184 1.261 -3.609", "Al -2.214 -1.278 3.585", "Al 2.214 -1.278 3.585", "Al -0.001 -2.522 -3.609", "Al 0.000 2.557 3.585", "Al -2.185 1.261 -3.609"]}, "run_times": ["r²SCAN relaxation of the perfect crystal, in VASP (2 atoms): 139 s on 16 vCPUs (AMD EPYC).", "r²SCAN relaxation of a fault, with single points of it and of the perfect crystal, in VASP, 2 runs (16 to 28 atoms): 606 to 911 s each on 32 vCPUs (AMD EPYC, Intel Xeon).", "a search of a guest's sites and forms on the learned potential PET-MAD (192 atoms): 92 s on 16 vCPUs (AMD EPYC).", "r²SCAN runs of the wide cell without a guest, in VASP, 2 runs (192 atoms): 1,488 to 4,555 s each on 32 vCPUs (AMD EPYC).", "r²SCAN relaxation and single point of a guest at one site, in VASP, 5 runs (192 atoms): 3,455 to 5,977 s each on 32 vCPUs (AMD EPYC, Intel Xeon).", "HSE06 single points on r²SCAN's structures, in VASP, 3 runs (192 atoms): 2,354 to 3,158 s each on 32 vCPUs (AMD EPYC, Intel Xeon).", "PBEsol search for the perfect crystal's volume, in VASP (2 atoms): 26 s on 16 vCPUs (AMD EPYC).", "PBEsol single points on r²SCAN's structures, in VASP, 3 runs (192 atoms): 508 to 2,406 s each on 32 vCPUs (AMD EPYC, Intel Xeon)."]}